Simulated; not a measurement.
{"series": "Paramagnetic O on a site of a group-IV crystal, at the charge +1, with S = 1/2", "what_changes": "the host or the site, and with them perhaps the atom that holds the spin", "about": "These values are gathered from the members' own records, and the series may have further members that aren't given here. A pair of members is compared in the methods that have both. The methods disagree on it if two put it in opposite orders, each by more than any stated margin, and it's otherwise too close to tell if one is within that margin. Signs are counted likewise. A percentage is null where the mean size is within the margin. Agreement between methods doesn't show that they're right.", "quantities": [{"quantity": "the isotropic hyperfine coupling of ¹⁷O, in MHz", "methods_and_checks": ["These are calculated by DFT in VASP, in HSE06, a dielectric-dependent PBE0, r²SCAN and PBEsol, all at HSE06's static structure, with no spin–orbit coupling. Even in the hybrids, a small isotropic part can be off by tens of per cent or more for that reason, as each record's tests on radicals show. Each cell has one k-point. For the same spin density a coupling goes as 1/S. Against measured couplings, HSE06's median error in size was 7% for nuclei other than transition-metal guests' own, which passed our check, and 39% for those, which missed it: d³ and d⁵ ions were too small, and the d⁷ and d⁸ ions of Co, Ni and Cu too large."], "members": [{"member": "O_C(+1) in 3C-SiC", "note": "its own record has a further note; its spin is spread widely", "HSE06": -117.0}, {"member": "O_C(+1) in 4H-SiC", "note": "on the hexagonal site of C", "HSE06": -199.0, "DD-PBE0": -199.0, "r²SCAN": -197.0, "PBEsol": -199.0}, {"member": "O_C(+1) in diamond", "HSE06": -190.0, "DD-PBE0": -201.0, "r²SCAN": -207.0, "PBEsol": -261.0}]}, {"quantity": "the net spin in the space that is nearer to the guest than to any other atom, in electrons", "methods_and_checks": ["These are calculated by DFT in VASP, in HSE06, a dielectric-dependent PBE0, r²SCAN and PBEsol, all at HSE06's static structure, with no spin–orbit coupling. Even in the hybrids, a small isotropic part can be off by tens of per cent or more for that reason, as each record's tests on radicals show. Each cell has one k-point. For the same spin density a coupling goes as 1/S. Against measured couplings, HSE06's median error in size was 7% for nuclei other than transition-metal guests' own, which passed our check, and 39% for those, which missed it: d³ and d⁵ ions were too small, and the d⁷ and d⁸ ions of Co, Ni and Cu too large."], "members": [{"member": "O_C(+1) in 3C-SiC", "note": "its own record has a further note; its spin is spread widely", "HSE06": 0.02}, {"member": "O_C(+1) in 4H-SiC", "note": "on the hexagonal site of C", "HSE06": 0.107, "DD-PBE0": 0.104, "r²SCAN": 0.106, "PBEsol": 0.098}, {"member": "O_C(+1) in diamond", "HSE06": 0.084, "DD-PBE0": 0.085, "r²SCAN": 0.083, "PBEsol": 0.089}]}]}